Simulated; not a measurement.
{"subject": "Diffusion of Ta in place of Si, with one Si vacancy, along the Σ11 (113)[1-10] symmetric tilt boundary of NiSi2 (fluorite)", "series": ["Vacancies, alone or with a guest, diffusing along the Σ11 (113)[1-10] symmetric tilt boundary of NiSi2 (fluorite), in which the moving element changes", "Diffusion of Ta in place of Si, with one Si vacancy, along grain boundaries of NiSi2 (fluorite), in which the boundary changes"], "method": "Plane-wave PAW r²SCAN, at a cutoff of 480 eV, with no spin–orbit coupling, zero-point energy, tunnelling or entropy. The periodic cell has 126 sites and one defect, 8.5 Å from its images. Its size is fixed, as are the atoms at its second boundary, 11.7 Å away. The perfect crystal's cell has 96 sites, and meshes that are about as dense. A learned potential proposed the defect's forms and the hops between them, some of several atoms at once, within about 4.5 Å of the boundary. An optimiser of ours then relaxed on r²SCAN's forces the forms that might be lowest, and the forms and saddles of the lowest routes, aiming at 0.03 eV/Å, on 5 k-points and with a Gaussian smearing of 0.25 eV. Those runs had no spin. It passed by those of the host's hops that the potential, corrected by the case's DFT results, put about 0.3 eV or more under their route's top. Hops in which atoms pass from site to site in a ring round the cell, or that take an antisite about half its width from the rest of the defect, were left out. Each relaxed hop was traced from end to end, in steps that move no atom by more than about 1 Å, so a short one may have no points but its ends and its top. No frequencies were calculated. Each energy is a single point on 35 k-points, with a search for lower electronic states, extrapolated from a smearing of 0.15 eV. There the program solves a few k-points and interpolates to the rest, and the search's trials take a coarser mesh. The other methods are such single points on r²SCAN's deciding structures, on 35 k-points, scaled to their own volume of NiSi2: PBEsol (360 eV, lengths × 1.0007) and RPBE (360 eV, lengths × 1.0174). Lengths, charges and moments are r²SCAN's. A route is a chain of hops that carries Ta on without end, at least partly along the named direction, and its migration barrier is its highest point over that defect's lowest form. A guest and its vacancy or extra atom travel together, within about half the cell's width, so routes on which they part are left out. Of the host's atoms only Si was sent from site to site, so forms and routes with antisites weren't sought, though any that turned up count. They could raise or lower the barrier. Each migration barrier counts from the lowest state in its own cell, so where the boundary binds the mover it can have a higher one than the crystal and still carry more.", "known_errors": "In random cases without a gap, a second search, twice as hard and on another potential, changed the easiest direction's value by 0.03 eV on average (2% of the mean value), and by over 0.1 eV in 4 of 32, and the other direction's by 0.02 eV on average (1% of the mean value), and by over 0.1 eV in 3 of 32. In tests, mostly of metals' grain boundaries, a new search in a cell of about twice the area changed the easiest direction's value by 0.15 eV on average (8% of the mean value), and by over 0.1 eV in 7 of 12, and the other direction's by 0.13 eV on average (6% of the mean value), and by over 0.1 eV in 3 of 11. One ordered boundary or interface at 0 K isn't a real one, which is more disordered and has many routes. ", "lab_check": "Too few measurements could be compared to pass or fail our migration barriers in conducting compounds. The mean error of r²SCAN was 1.56 eV for 3 loosely measured activation energies of guests in films of TiN (205% of their size, with all of ours too high). Such measurements disagree widely, and a film may have open gaps between its grains.", "clean_boundary": {"method": "r²SCAN", "crystal": "fluorite", "sigma": 11, "disorientation_deg": 50.48, "energy_J_m2": 0.734, "excess_volume_A": 0.31, "work_of_separation_J_m2": 2.15, "roomiest_hole_radius_A": 2.31, "roomiest_hole_radius_in_the_bulk_A": 2.33, "repeat_in_coincidence_cells": 1, "found_by": "A search of 2,707 trials on interatomic potentials, ranked by the learned PET-MAD, varied the grains' slide, the boundary's number of atoms and its repeat, at the crystal's composition. r²SCAN relaxed the lowest candidates, and this is the lowest of those that ended soundly, or the simplest that ties with it.", "parted_faces": "That work of separation is to the faces that its cut leaves. "}, "in_the_perfect_crystal": [{"defect": "Ta in place of Si, with one Si vacancy", "searched": {"PET-MAD": {"starts": 109, "forms": 15, "paths": 95}, "r²SCAN": {"forms": 4, "paths": 2}}, "forms": [{"form": "A", "Ta": {"neighbours_A": {"Si": [2.48, 2.48, 2.48, 2.48, 2.48, 2.48], "Ni": [2.78, 2.78, 2.78, 2.78, 2.78, 2.78]}, "next_atom_beyond_those_A": 4.38, "Voronoi_volume_A3": 13.9, "from_the_nearest_Si_site_A": 2.33, "Bader_charge_e": 1.04}, "emptiest_Si_site_before_it_was_emptied": {"neighbours_A": {"Ni": [2.33, 2.33, 2.33, 2.33], "Si": [2.69, 2.69, 2.69, 2.69, 2.69, 2.69]}, "next_atom_beyond_those_A": 3.81, "Voronoi_volume_A3": 14.0}, "nearest_atom_to_that_site_now_A": 2.33, "Ta_to_that_A": 2.33, "over_the_lowest_form_eV": {"r²SCAN": 0.0}}, {"form": "B", "Ta": {"neighbours_A": {"Ni": [2.4, 2.44, 2.44, 2.46], "Si": [2.69, 2.7, 2.72, 2.72, 2.72, 2.72]}, "next_atom_beyond_those_A": 3.83, "Voronoi_volume_A3": 14.9, "from_the_nearest_Si_site_A": 0.03, "Bader_charge_e": 1.3}, "emptiest_Si_site_before_it_was_emptied": {"neighbours_A": {"Ni": [2.33, 2.33, 2.33, 2.33], "Si": [2.69, 2.69, 2.69, 2.69, 2.69, 2.69]}, "next_atom_beyond_those_A": 3.81, "Voronoi_volume_A3": 14.0}, "nearest_atom_to_that_site_now_A": 2.42, "Ta_to_that_A": 3.78, "over_the_lowest_form_eV": {"r²SCAN": 0.44}}, {"form": "C", "Ta": {"neighbours_A": {"Ni": [2.4, 2.41, 2.47, 2.47], "Si": [2.72, 2.72, 2.72, 2.72, 2.83]}, "next_atom_beyond_those_A": 3.63, "Voronoi_volume_A3": 16.5, "from_the_nearest_Si_site_A": 0.17, "Bader_charge_e": 1.34}, "emptiest_Si_site_before_it_was_emptied": {"neighbours_A": {"Ni": [2.33, 2.33, 2.33, 2.33], "Si": [2.69, 2.69, 2.69, 2.69, 2.69, 2.69]}, "next_atom_beyond_those_A": 3.81, "Voronoi_volume_A3": 14.0}, "nearest_atom_to_that_site_now_A": 2.43, "Ta_to_that_A": 2.53, "over_the_lowest_form_eV": {"r²SCAN": 0.78}}], "main_hops": [{"hop": 1, "between_forms": ["C", "C"], "atoms_that_move_A": [["Ta", 2.36]], "Ta_at_the_top": {"neighbours_A": {"Ni": [2.35, 2.35]}, "next_atom_beyond_those_A": 2.92, "Voronoi_volume_A3": 17.9, "Bader_charge_e": 1.32, "moment_muB": 0.64}, "top_over_its_two_ends_eV": {"r²SCAN": [0.8, 0.8]}, "top_over_the_lowest_form_eV": {"r²SCAN": 1.58}}, {"hop": 2, "between_forms": ["B", "C"], "atoms_that_move_A": [["Si", 2.5]], "Si_at_the_top": {"neighbours_A": {"Ni": [2.18, 2.23]}, "next_atom_beyond_those_A": 2.56, "Voronoi_volume_A3": 17.1, "Bader_charge_e": 0.31}, "top_over_its_two_ends_eV": {"r²SCAN": [1.22, 0.88]}, "top_over_the_lowest_form_eV": {"r²SCAN": 1.66}}], "lowest_route_in_any_direction": {"hops_in_a_repeat": 10, "repeat_A": 5.38, "highest_hop": 2, "migration_barrier_eV": {"r²SCAN": 1.66, "PBEsol": 1.44, "RPBE": 1.52}}}], "at_the_boundary": [{"defect": "Ta in place of Si, with one Si vacancy", "searched": {"PET-MAD": {"starts": 538, "forms": 264, "paths": 763}, "r²SCAN": {"forms": 31, "paths": 17, "further_tops_looked_at": 39}}, "forms": [{"form": "A", "Ta": {"height_A": 0.0, "neighbours_A": {"Ni": [2.47, 2.64, 2.64, 2.79, 2.79], "Si": [2.77, 2.81, 2.81, 2.88, 2.92, 2.92, 3.21, 3.21]}, "next_atom_beyond_those_A": 3.96, "Voronoi_volume_A3": 17.4, "from_the_nearest_Si_site_A": 0.5, "Bader_charge_e": 1.4}, "emptiest_Si_site_before_it_was_emptied": {"height_A": 0.0, "neighbours_A": {"Ni": [2.37, 2.37, 2.4], "Si": [2.4, 2.45, 2.66, 2.66]}, "next_atom_beyond_those_A": 3.23, "Voronoi_volume_A3": 14.8}, "nearest_atom_to_that_site_now_A": 1.59, "Ta_to_that_A": 4.31, "host_atoms_well_off_their_sites": 3, "over_the_lowest_form_eV": {"r²SCAN": 0.0}}, {"form": "B", "Ta": {"height_A": 0.02, "neighbours_A": {"Si": [2.49, 2.72, 2.75, 2.77, 2.8, 3.23, 3.23, 3.24], "Ni": [2.55, 2.63, 2.67, 2.85, 2.93]}, "next_atom_beyond_those_A": 3.94, "Voronoi_volume_A3": 16.5, "from_the_nearest_Si_site_A": 0.47, "Bader_charge_e": 1.32}, "emptiest_Si_site_before_it_was_emptied": {"height_A": 1.33, "neighbours_A": {"Ni": [2.34, 2.35, 2.38, 2.41], "Si": [2.6, 2.66, 2.66, 2.74, 2.76]}, "next_atom_beyond_those_A": 3.23, "Voronoi_volume_A3": 14.8}, "nearest_atom_to_that_site_now_A": 2.36, "Ta_to_that_A": 2.82, "over_the_lowest_form_eV": {"r²SCAN": 1.35}}, {"form": "C", "Ta": {"height_A": 1.22, "neighbours_A": {"Ni": [2.43, 2.49, 2.49, 2.51], "Si": [2.56, 2.66, 2.73, 2.78, 2.81]}, "next_atom_beyond_those_A": 3.5, "Voronoi_volume_A3": 16.6, "from_the_nearest_Si_site_A": 0.17, "Bader_charge_e": 1.32}, "emptiest_Si_site_before_it_was_emptied": {"height_A": 0.0, "neighbours_A": {"Ni": [2.37, 2.37, 2.4], "Si": [2.4, 2.45, 2.66, 2.66]}, "next_atom_beyond_those_A": 3.23, "Voronoi_volume_A3": 14.8}, "nearest_atom_to_that_site_now_A": 1.69, "Ta_to_that_A": 3.12, "host_atoms_well_off_their_sites": 1, "over_the_lowest_form_eV": {"r²SCAN": 1.95}}, {"form": "D", "Ta": {"height_A": 1.01, "neighbours_A": {"Si": [2.56, 2.63, 2.66, 2.67, 2.76, 3.06], "Ni": [2.57, 2.62, 2.77, 2.82, 3.11]}, "next_atom_beyond_those_A": 3.59, "Voronoi_volume_A3": 17.0, "from_the_nearest_Si_site_A": 1.68, "Bader_charge_e": 1.22}, "emptiest_Si_site_before_it_was_emptied": {"height_A": 1.33, "neighbours_A": {"Ni": [2.34, 2.35, 2.38, 2.41], "Si": [2.6, 2.66, 2.66, 2.74, 2.76]}, "next_atom_beyond_those_A": 3.23, "Voronoi_volume_A3": 14.8}, "nearest_atom_to_that_site_now_A": 2.19, "Ta_to_that_A": 2.21, "host_atoms_well_off_their_sites": 4, "over_the_lowest_form_eV": {"r²SCAN": 2.91}}, {"form": "E", "Ta": {"height_A": 1.3, "neighbours_A": {"Ni": [2.41, 2.42, 2.47, 2.62], "Si": [2.71, 2.75, 2.78, 2.86, 2.92, 2.94, 3.04]}, "next_atom_beyond_those_A": 3.57, "Voronoi_volume_A3": 16.0, "from_the_nearest_Si_site_A": 0.46, "Bader_charge_e": 1.38}, "emptiest_Si_site_before_it_was_emptied": {"height_A": 2.09, "neighbours_A": {"Ni": [2.33, 2.34, 2.36, 2.38], "Si": [2.54, 2.6, 2.71, 2.74, 2.76, 2.85]}, "next_atom_beyond_those_A": 3.77, "Voronoi_volume_A3": 14.1}, "nearest_atom_to_that_site_now_A": 2.13, "Ta_to_that_A": 2.32, "host_atoms_well_off_their_sites": 4, "over_the_lowest_form_eV": {"r²SCAN": 3.17}}], "main_hops": [{"hop": 1, "between_forms": ["B", "C"], "atoms_that_move_A": [["Ta", 2.71], ["Si", 1.04]], "Ta_at_the_top": {"height_A": 1.11, "neighbours_A": {"Ni": [2.4, 2.48, 2.87], "Si": [2.57, 2.65, 2.75, 2.88, 2.9, 2.97]}, "next_atom_beyond_those_A": 3.08, "Voronoi_volume_A3": 17.2, "Bader_charge_e": 1.29, "moment_muB": 0.29}, "top_over_its_two_ends_eV": {"r²SCAN": [1.21, 0.61]}, "top_over_the_lowest_form_eV": {"r²SCAN": 2.55}}, {"hop": 2, "between_forms": ["one that isn't listed", "one that isn't listed"], "atoms_that_move_A": [["Ta", 2.72], ["Si", 1.04]], "Ta_at_the_top": {"height_A": 0.99, "neighbours_A": {"Ni": [2.41, 2.47, 2.96], "Si": [2.6, 2.7, 2.74, 2.84, 2.85, 2.96, 3.03]}, "next_atom_beyond_those_A": 3.18, "Voronoi_volume_A3": 17.1, "Bader_charge_e": 1.31}, "top_over_the_lowest_form_eV": {"r²SCAN": 2.56}}, {"hop": 3, "between_forms": ["E", "one that isn't listed"], "atoms_that_move_A": [["Si", 1.98], ["Si", 0.93]], "Si_at_the_top": {"height_A": 0.93, "neighbours_A": {"Ni": [2.19, 2.34], "Ta": [2.57], "Si": [2.65, 2.74, 2.76]}, "next_atom_beyond_those_A": 3.0, "Voronoi_volume_A3": 17.2, "Bader_charge_e": 0.25}, "top_over_the_lowest_form_eV": {"r²SCAN": 3.46}}, {"hop": 4, "between_forms": ["E", "D"], "atoms_that_move_A": [["Ta", 1.83], ["Si", 1.27], ["Si", 0.86]], "Ta_at_the_top": {"height_A": 1.28, "neighbours_A": {"Ni": [2.43, 2.43, 2.76, 3.08], "Si": [2.63, 2.65, 2.7, 2.82, 2.94, 3.14]}, "next_atom_beyond_those_A": 3.52, "Voronoi_volume_A3": 17.5, "Bader_charge_e": 1.29}, "top_over_its_two_ends_eV": {"r²SCAN": [0.38, 0.64]}, "top_over_the_lowest_form_eV": {"r²SCAN": 3.54}}], "lowest_route_along_[1-10]": {"hops_in_a_repeat": 6, "repeat_A": {"[1-10]": 3.81, "[33-2]": 0.0}, "highest_hop": 2, "migration_barrier_eV": {"r²SCAN": 2.56, "PBEsol": 2.29, "RPBE": 2.12}}, "lowest_route_along_[33-2]": {"highest_hop": 4, "migration_barrier_eV": {"r²SCAN": 3.54, "PBEsol": 3.35, "RPBE": 3.04}}}], "result": {"in the perfect crystal": {"migration_barrier_eV": {"r²SCAN": 1.66, "PBEsol": 1.44, "RPBE": 1.52}}, "along [1-10]": {"migration_barrier_eV": {"r²SCAN": 2.56, "PBEsol": 2.29, "RPBE": 2.12}}, "along [33-2]": {"migration_barrier_eV": {"r²SCAN": 3.54, "PBEsol": 3.35, "RPBE": 3.04}}, "segregation_energy_eV_negative_if_bound": {"r²SCAN": -1.66, "PBEsol": -1.69, "RPBE": -1.43}, "easiest_top_over_the_lowest_state_in_the_perfect_crystal_eV": {"r²SCAN": 0.91, "PBEsol": 0.61, "RPBE": 0.69}, "easiest_direction_less_the_perfect_crystal_eV": {"r²SCAN": 0.9, "PBEsol": 0.85, "RPBE": 0.6}, "agreement": "The methods agree on the sign. In r²SCAN, PBEsol and RPBE the migration barrier is higher along the boundary. They span 0.30 eV, or 33% of the largest.", "with_the_segregation_energy_counted": {"about": "That difference plus the segregation energy is the change in the activation energy of the flux that this defect carries, while it's dilute and in equilibrium with the perfect crystal. A strongly bound one soon fills its sites, and then gains less. Another defect may carry more.", "easiest_direction_less_the_perfect_crystal_eV": {"r²SCAN": -0.75, "PBEsol": -0.83, "RPBE": -0.84}, "agreement": "The methods agree on the sign. In r²SCAN, PBEsol and RPBE that flux has a lower activation energy along the boundary. They span 0.09 eV, or 11% of the largest."}, "log10_rates": {"about": "The common logarithm of (kT/h) exp(−E/kT), per second, with that migration barrier as E. The prefactor is assumed, and entropies and correlation are left out, so it may be off by a few powers of ten. It's for a defect that is already there.", "at_100_C": {"easiest direction": {"r²SCAN": -21.7, "PBEsol": -18.0, "RPBE": -15.7, "spread": 6.0}, "perfect crystal": {"r²SCAN": -9.5, "PBEsol": -6.6, "RPBE": -7.6, "spread": 2.9}}, "at_400_C": {"easiest direction": {"r²SCAN": -6.0, "PBEsol": -4.0, "RPBE": -2.7, "spread": 3.3}, "perfect crystal": {"r²SCAN": 0.7, "PBEsol": 2.4, "RPBE": 1.8, "spread": 1.7}}}}, "structures": {"of": "Ta in place of Si, with one Si vacancy, at the boundary, relaxed in r²SCAN", "cell_A": [[5.7128, -6.3158, 0.0], [5.7128, 6.3158, 0.0], [0.0, 0.0, 23.3645]], "boundary_at_z_A": 11.68, "symbols": "Ni Ni Ni Ni Ni Ni Ni Ni Ni Si Si Si Si Si Si Si Si Si Si Si Si Ni Ni Ni Ni Ni Ni Ni Ni Ni Ni Ni Ni Ni Ni Ni Ni Ni Ni Ni Ni Ni Ni Ni Ni Ni Ni Ni Ni Ni Ni Ni Ni Ni Si Si Si Si Si Si Si Si Si Si Si Si Si Si Si Si Si Si Si Si Si Si Si Si Si Si Si Si Si Si Si Si Si Si Si Si Si Si Si Si Si Si Si Si Si Si Si Si Si Si Si Si Si Si Si Si Si Si Si Si Si Si Si Si Si Si Si Si Si Si Ta", "lowest_form_A": [[1.74, 0.5, 0.0], [1.96, 3.96, 1.94], [1.96, 3.96, 21.42], [5.55, 0.5, 0.0], [5.77, 3.96, 1.94], [5.77, 3.96, 21.42], [9.36, 0.5, 0.0], [9.58, 3.96, 1.94], [9.58, 3.96, 21.42], [1.29, 2.95, 0.0], [3.23, 4.45, 0.0], [5.58, 6.23, 1.33], [5.58, 6.23, 22.03], [5.1, 2.95, 0.0], [7.04, 4.45, 0.0], [9.38, 6.23, 1.33], [9.38, 6.23, 22.03], [8.91, 2.95, 0.0], [10.85, 4.45, 0.0], [13.19, 6.23, 1.33], [13.19, 6.23, 22.03], [3.79, 1.08, 3.36], [3.81, 4.6, 5.16], [1.9, 1.71, 6.58], [1.91, 5.23, 8.34], [3.74, 2.36, 9.79], [3.82, 5.87, 11.68], [3.74, 2.36, 13.58], [1.9, 5.23, 15.03], [1.9, 1.71, 16.78], [3.81, 4.59, 18.21], [3.79, 1.08, 20.0], [7.6, 1.08, 3.36], [7.62, 4.59, 5.16], [5.7, 1.71, 6.57], [5.71, 5.2, 8.36], [7.62, 2.3, 9.8], [7.53, 5.69, 11.68], [7.62, 2.3, 13.57], [5.71, 5.2, 15.0], [5.7, 1.71, 16.8], [7.62, 4.59, 18.21], [7.6, 1.08, 20.0], [11.41, 1.08, 3.36], [11.42, 4.59, 5.16], [9.51, 1.72, 6.56], [9.51, 5.22, 8.37], [11.51, 2.33, 9.7], [11.33, 5.59, 11.68], [11.51, 2.33, 13.66], [9.51, 5.22, 15.0], [9.51, 1.72, 16.8], [11.42, 4.59, 18.2], [11.41, 1.08, 20.0], [1.87, 1.62, 2.1], [3.84, 3.44, 3.07], [1.9, 5.13, 3.88], [1.9, 0.53, 4.59], [3.8, 2.28, 5.38], [1.91, 4.02, 6.34], [3.82, 5.78, 7.14], [3.82, 1.18, 7.86], [1.92, 2.91, 8.66], [3.78, 4.72, 9.63], [-0.01, 0.14, 10.38], [-0.01, 0.14, 12.98], [3.78, 4.72, 13.74], [1.92, 2.91, 14.7], [3.81, 1.18, 15.5], [3.81, 5.78, 16.23], [1.91, 4.02, 17.02], [3.8, 2.28, 17.99], [1.89, 0.53, 18.77], [1.9, 5.13, 19.49], [3.84, 3.43, 20.29], [1.86, 1.62, 21.27], [5.67, 1.62, 2.1], [7.64, 3.44, 3.07], [5.71, 5.12, 3.87], [5.7, 0.53, 4.59], [7.6, 2.28, 5.38], [5.72, 4.02, 6.36], [7.61, 5.76, 7.14], [7.61, 1.18, 7.85], [5.7, 2.85, 8.69], [7.61, 4.63, 9.63], [3.79, 0.08, 10.43], [4.39, 3.42, 11.68], [6.83, 3.36, 11.68], [3.78, 0.08, 12.94], [7.61, 4.63, 13.74], [5.7, 2.85, 14.68], [7.6, 1.18, 15.52], [7.61, 5.76, 16.22], [5.71, 4.01, 17.0], [7.6, 2.28, 17.99], [5.7, 0.53, 18.77], [5.71, 5.12, 19.49], [7.64, 3.44, 20.29], [5.67, 1.62, 21.27], [9.48, 1.62, 2.1], [11.45, 3.44, 3.08], [9.52, 5.12, 3.88], [9.51, 0.53, 4.59], [11.42, 2.28, 5.38], [9.52, 4.03, 6.36], [11.41, 5.77, 7.14], [11.41, 1.16, 7.81], [9.53, 2.86, 8.68], [11.42, 4.64, 9.59], [7.51, 0.03, 10.42], [8.97, 1.86, 11.68], [11.01, 3.23, 11.68], [7.51, 0.03, 12.95], [11.42, 4.64, 13.78], [9.52, 2.86, 14.69], [11.41, 1.15, 15.55], [11.41, 5.77, 16.22], [9.51, 4.03, 17.0], [11.42, 2.28, 17.99], [9.51, 0.53, 18.78], [9.52, 5.12, 19.49], [11.45, 3.44, 20.29], [9.48, 1.62, 21.27], [1.98, 1.84, 11.68]], "top_of_the_easiest_route_A": [[1.74, 0.5, 0.0], [1.96, 3.96, 1.94], [1.96, 3.96, 21.42], [5.55, 0.5, 0.0], [5.77, 3.96, 1.94], [5.77, 3.96, 21.42], [9.36, 0.5, 0.0], [9.58, 3.96, 1.94], [9.58, 3.96, 21.42], [1.29, 2.95, 0.0], [3.23, 4.45, 0.0], [5.58, 6.23, 1.33], [5.58, 6.23, 22.03], [5.1, 2.95, 0.0], [7.04, 4.45, 0.0], [9.38, 6.23, 1.33], [9.38, 6.23, 22.03], [8.91, 2.95, 0.0], [10.85, 4.45, 0.0], [13.19, 6.23, 1.33], [13.19, 6.23, 22.03], [3.82, 1.09, 3.36], [3.87, 4.63, 5.14], [2.0, 1.76, 6.59], [1.99, 5.25, 8.29], [4.12, 2.35, 9.84], [3.49, 5.41, 11.86], [3.79, 2.22, 13.74], [1.76, 5.14, 15.05], [1.79, 1.67, 16.77], [3.75, 4.56, 18.2], [3.74, 1.07, 19.99], [7.64, 1.1, 3.35], [7.64, 4.63, 5.17], [5.78, 1.77, 6.56], [5.75, 5.32, 8.44], [7.88, 2.26, 9.69], [7.62, 5.79, 11.67], [7.36, 2.32, 13.48], [5.61, 5.2, 15.01], [5.64, 1.67, 16.82], [7.56, 4.56, 18.21], [7.57, 1.06, 20.0], [11.46, 1.1, 3.36], [11.48, 4.64, 5.13], [9.62, 1.76, 6.52], [9.57, 5.26, 8.31], [11.68, 2.68, 9.68], [11.3, 5.82, 11.69], [11.3, 2.23, 13.43], [9.42, 5.1, 15.01], [9.41, 1.66, 16.74], [11.35, 4.54, 18.23], [11.36, 1.07, 19.98], [1.9, 1.63, 2.09], [3.85, 3.45, 3.07], [1.95, 5.15, 3.86], [1.94, 0.56, 4.61], [3.87, 2.32, 5.37], [1.97, 4.06, 6.32], [3.9, 5.82, 7.12], [3.92, 1.22, 7.88], [2.18, 2.96, 8.65], [3.89, 4.7, 9.68], [3.21, 3.15, 11.74], [-0.16, -0.13, 12.87], [3.67, 4.49, 13.89], [1.76, 2.78, 14.66], [3.72, 1.05, 15.6], [3.69, 5.72, 16.22], [1.82, 3.96, 17.04], [3.71, 2.25, 17.98], [1.84, 0.5, 18.77], [1.85, 5.1, 19.48], [3.82, 3.42, 20.29], [1.83, 1.62, 21.26], [5.7, 1.63, 2.09], [7.65, 3.46, 3.08], [5.75, 5.15, 3.86], [5.74, 0.57, 4.58], [7.68, 2.31, 5.36], [5.76, 4.1, 6.4], [7.65, 5.82, 7.17], [7.72, 1.18, 7.75], [5.93, 2.94, 8.69], [7.67, 4.65, 9.62], [3.75, 0.13, 10.36], [5.38, 1.79, 12.06], [8.26, 3.33, 11.64], [3.69, 0.04, 13.03], [7.48, 4.64, 13.7], [5.62, 2.87, 14.78], [7.49, 1.13, 15.45], [7.52, 5.72, 16.21], [5.65, 3.99, 17.03], [7.54, 2.25, 17.99], [5.66, 0.49, 18.79], [5.66, 5.11, 19.49], [7.63, 3.41, 20.29], [5.64, 1.62, 21.26], [9.52, 1.63, 2.09], [11.47, 3.45, 3.07], [9.54, 5.14, 3.87], [9.56, 0.56, 4.57], [11.52, 2.32, 5.38], [9.58, 4.07, 6.31], [11.5, 5.82, 7.11], [11.52, 1.24, 7.92], [9.68, 2.93, 8.59], [11.49, 4.89, 9.57], [7.64, 0.09, 10.39], [10.67, 3.5, 11.62], [12.75, 1.73, 11.6], [7.47, 0.03, 13.0], [11.33, 4.61, 13.73], [9.37, 2.78, 14.61], [11.31, 1.14, 15.44], [11.31, 5.71, 16.26], [9.45, 3.95, 17.01], [11.32, 2.24, 17.96], [9.46, 0.5, 18.75], [9.46, 5.11, 19.49], [11.44, 3.4, 20.3], [9.45, 1.62, 21.27], [-1.1, 0.95, 10.69]]}, "run_times": ["search for forms and paths on the learned potential PET-MAD (125 atoms): 7,092 s on 16 vCPUs (AMD EPYC).", "r²SCAN relaxations of forms, paths and saddles in the DFT code, 18 runs (125 atoms): 28 to 130 s each on one H100.", "force constants on the learned potential PET-MAD, from which DFT's optimiser starts, 12 runs (125 atoms): 57 to 201 s each on 8 vCPUs (AMD EPYC, Intel Xeon).", "search for forms and paths on the learned potential PET-MAD, 16 runs (95 to 125 atoms): 3 to 1,147 s each on 8 vCPUs (AMD EPYC, Intel Xeon).", "r²SCAN single point, with a search for lower electronic states, in the DFT code, 10 runs (95 to 125 atoms): 31 to 61 s each on one H100.", "PBEsol stresses of the perfect crystal, for its lattice, in the DFT code (3 atoms): 6 s on 16 vCPUs (AMD EPYC).", "PBEsol single point, with a search for lower electronic states, in the DFT code, 8 runs (95 to 126 atoms): 187 to 505 s each on 8 vCPUs (AMD EPYC, AMD EPYC 9755).", "RPBE stresses of the perfect crystal, for its lattice, in the DFT code (3 atoms): 6 s on 16 vCPUs (AMD EPYC).", "RPBE single point, with a search for lower electronic states, in the DFT code, 8 runs (95 to 126 atoms): 194 to 558 s each on 8 vCPUs (AMD EPYC, AMD EPYC 9755).", "r²SCAN single point, with a search for lower electronic states, in the DFT code (126 atoms): 26 s on one H200.", "r²SCAN relaxations of forms, paths and saddles in the DFT code, 5 runs (95 atoms): 53 to 425 s each on 8 vCPUs (AMD EPYC 9755).", "r²SCAN single point, with a search for lower electronic states, in the DFT code, 5 runs (95 to 96 atoms): 468 to 710 s each on 8 vCPUs (AMD EPYC, AMD EPYC 9755).", "r²SCAN single point, with a search for lower electronic states, in the DFT code, in which at least one calculation stopped for want of memory (95 atoms): 841 s on 8 vCPUs (AMD EPYC 9755)."]}